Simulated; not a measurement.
{"material": "Cmc2₁ Y₃GaO₆(110) on I-43d Bi₄Ge₃O₁₂(110)", "family": "junctions of semiconductors and insulators", "design": {"substrate": "Bi4Ge3O12", "film": "Y3GaO6", "fit": 1}, "method": "One abrupt interface between two stoichiometric slabs in vacuum, at 0 K, with the film strained to the substrate. Indices are on the axes of each space group's standard setting. Each crystal was relaxed beforehand in r²SCAN+rVV10 in VASP. The learned potential PET-MAD ranked its faces and endings, and with D3 chose the arrangement, and but for magnetic metals and some other magnets set the film's thinning and inner displacements and each slab's far face, which DFT holds as they are. r²SCAN+rVV10 in our DFT code (PAW, 480 eV, dipole correction) relaxed up to 6 Å on each side of the interface, and the same atoms of each slab alone, for up to three pairs of endings. The values are those of the pair with the highest work of separation less the cost of its two cuts, which is the potential's less what the bare slabs gain in DFT. Band edges are those of the unstrained bulk crystals in HSE06, plus any spin–orbit shift, lined up by the atoms' potentials in each slab's middle, and followed to the interface along any field there. The spin–orbit shifts of Bi₄Ge₃O₁₂ are HSE06's own, on that build. They're how far the whole zone's edges move, against the mean potential, when the coupling is turned on. The spin–orbit shifts of Y₃GaO₆ are from r²SCAN in VASP.", "check_against_measurements": {"summary": "The valence offsets were compared with published measurements on 103 pairs, whatever face was measured, and the conduction offsets on 40, many of them derived from measured gaps. They were 0.91 and 0.93 eV off (root mean square). Half of the valence offsets were within 0.38 eV, but 19 missed by over 1 eV, and the worst by 3.9 eV. Sorted afterwards, those with a face that is said to be made neutral by a partly filled plane, or with a warning of a field, did no better than predicting no change, and those with a gap of over 6 eV were about 1.2 eV off. The work and the dipole are unchecked. About a fifth of the library was added after this comparison: most of its magnets, ordered alloys and semimetals, every crystal of over 24 atoms, and those with Pr, Nd or a noble gas.", "properties": {"valence offset": {"bar": "missed, with a mean error in a change of 0.92 eV, against a bar of 0.35 and 1.76 for predicting no change", "least_change_taken_as_resolved": "0.95 eV"}, "conduction offset": {"bar": "missed, with a mean error in a change of 0.70 eV, against a bar of 0.35 and 1.42 for predicting no change", "least_change_taken_as_resolved": "0.95 eV"}}}, "warnings": ["Only those faces of Bi₄Ge₃O₁₂ that have small cells were tried, so it may have one of lower energy.", "Nothing tests how far the two crystals would react in time, or whether this interface could be grown. Other faces, endings or oxygen contents can give very different values."], "caution": "Some of these results are doubtful; see the notes after them.", "substrate": {"formula": "Bi4Ge3O12", "space_group": "I-43d", "lattice_lengths_A": [10.468, 10.468, 10.468], "face": "(110)", "cells_in_the_ending": 1, "outer_planes_before_relaxing": "O, Bi at 0.6 Å, O at 1.0 Å, GeO₂ at 1.7 Å (the cut goes through a plane of GeO₂, and leaves it partly filled, with O)", "on_the_relaxed_bare_face": "each element's outermost atom lies at a depth of 0.0 Å for O, 0.5 Å for Bi and 1.1 Å for Ge", "hse06_gap_eV": 4.44, "r2scan_rvv10_gap_without_spin_orbit_coupling_eV": 4.15, "spin_orbit_coupling_included": true, "bare_ionisation_energy_eV": 7.38, "bare_electron_affinity_eV": 2.94}, "film": {"formula": "Y3GaO6", "space_group": "Cmc2_1", "lattice_lengths_A": [8.82, 11.061, 5.396], "face": "(110)", "cells_in_the_ending": 1, "outer_planes_before_relaxing": "O, YO at 0.4 Å, GaO at 1.1 Å, YO at 1.9 Å", "on_the_relaxed_bare_face": "each element's outermost atom lies at a depth of 0.0 Å for O, 0.2 Å for Y and 0.7 Å for Ga", "note": "The lattice lengths are the unstrained crystal's, and the bare levels the strained film's.", "hse06_gap_eV": 5.43, "r2scan_rvv10_gap_without_spin_orbit_coupling_eV": 4.34, "spin_orbit_coupling_included": true, "bare_ionisation_energy_eV": 6.24, "bare_electron_affinity_eV": 0.81}, "fit": "2 cells of Y₃GaO₆(110) on 1 of Bi₄Ge₃O₁₂(110), with [1-1-2] along [1-1-1], in 77.5 Å² and 215 atoms; the film is strained by +4.7% and −3.0% in the plane and −0.8% along its normal", "values": {"valence_offset_eV": -0.2, "conduction_offset_eV": 0.79, "work_of_separation_J_per_m2": 1.4, "shortest_distance_across_A": 2.12, "interface_dipole_eV": -1.34, "alignment": "straddling (type I), with the lower conduction edge in Bi₄Ge₃O₁₂ and the higher valence edge in Bi₄Ge₃O₁₂"}, "standard_errors": {}, "definitions": {"valence_offset_eV": "The film's valence edge less the substrate's.", "conduction_offset_eV": "The film's conduction edge less the substrate's.", "work_of_separation_J_per_m2": "The energy to part the interface into two relaxed slabs, with the film still strained.", "shortest_distance_across_A": "The shortest distance between an atom of the substrate and one of the film.", "interface_dipole_eV": "How far joining raises the film's levels against the substrate's, from where a common vacuum level puts them."}, "search": ["the learned potential PET-MAD, with D3's dispersion, relaxed 64 placings of 2 pairs of endings, and has a work of separation of 1.42 J/m² for this one", "Bi₄Ge₃O₁₂ ends, before relaxing and in one cell of its face, in O, Bi at 0.6 Å, O at 1.0 Å, GeO₂ at 1.7 Å (the cut goes through a plane of GeO₂, and leaves it partly filled, with O)", "Y₃GaO₆ ends, before relaxing and in one cell of its face, in O, YO at 0.4 Å, GaO at 1.1 Å, YO at 1.9 Å"], "other_endings": ["in the same DFT with Bi₄Ge₃O₁₂ ending in Bi, O₂ at 0.5 Å, GeO₂ at 1.1 Å, BiO at 1.3 Å (the cut goes through a plane of Bi₂, and leaves it partly filled, with Bi), which ranks 0.07 J/m² behind: valence offset −0.27 eV, conduction offset +0.73 eV, dipole −1.30 eV and work of separation 1.41 J/m², with a bare ionisation energy of 7.28 eV for Bi₄Ge₃O₁₂ and O–Ge nearest across (its joined cell's furthest atom, of O, moved 0.78 Å; less sure, for a rearranged bare slab)"], "bonding": "shortest distance across 2.12 Å (O–Ge, the film's atom first); contacts within 1.17 times their covalent radii and 0.7 Å of both atoms' shortest: O–Ge 1.3 per nm² at 2.12 Å, O–Bi 5.2 per nm² at 2.21–2.46 Å, Y–O 6.5 per nm² at 2.27–2.37 Å", "structure": {"cell_A": [[9.066, 0.0, 0.0], [-3.022, 8.547, 0.0], [0.0, 0.0, 53.76]], "symbols": "O Bi O Ge O O Bi O O Ge O O Bi O O Ge O O Bi Bi O O Ge O O Bi O O Ge O O Bi O O Ge O O Bi Bi O O Ge O O Bi O O Ge O O Bi O O Ge O O Bi Bi O O Ge O O Bi O O Ge O O Bi O O Ge O O Bi Bi O O Ge O O Bi O O Ge O O Bi O O Ge O Bi O O Y O Ga O Y O O Y O O Y O O Y O Ga O Y O O Y O Ga O Y O O Y O O Y O O Y O Ga O Y O O Y O Ga O Y O O Y O O Y O O Y O Ga O Y O O Y O Ga O Y O O Y O O Y O O Y O Ga O Y O O Y O Ga O Y O O Y O O Y O O Y O Ga O Y O O Y O Ga O Y O O Y O O Y O O Y O Ga O Y O", "substrate_atoms": 95, "positions_from_the_learned_potential_A": [[-0.52, 5.05, 7.44], [6.12, 1.48, 7.98], [4.32, 2.73, 7.95], [-0.66, 3.75, 8.54], [-0.04, 2.12, 8.32], [6.8, 3.19, 9.11], [0.48, 6.66, 8.87], [4.68, 0.61, 9.37], [4.33, 8.47, 9.25], [3.79, 2.17, 9.5], [0.11, 4.72, 9.87], [2.12, 2.22, 9.92], [0.38, 0.94, 10.03], [5.02, 5.79, 9.98], [2.29, 6.31, 10.04], [3.89, 7.07, 10.24], [-0.6, 7.51, 10.53], [4.42, 2.9, 10.97], [6.0, 4.37, 11.2], [1.68, 4.27, 11.36], [0.12, 2.57, 11.61], [3.91, 7.71, 11.89], [-0.72, 6.91, 12.19], [6.67, 6.49, 12.43], [0.23, 5.47, 12.51], [5.07, 0.73, 12.49], [6.62, 2.24, 12.68], [4.58, 4.81, 12.88], [-0.76, 2.14, 13.1], [-0.09, 8.08, 13.34], [-0.09, 0.56, 13.5], [5.04, 7.13, 13.71], [2.07, 4.04, 13.74], [3.97, 2.0, 13.91], [3.78, 3.74, 14.02], [2.93, 8.45, 14.31], [-0.56, 3.11, 14.55], [0.51, 4.98, 14.95], [2.02, 0.7, 14.95], [-2.07, 7.38, 15.35], [4.44, 4.18, 15.59], [2.27, 8.01, 15.88], [2.46, 6.27, 15.99], [0.56, 8.31, 16.16], [6.55, 2.85, 16.19], [-1.61, 4.83, 16.4], [1.42, 3.81, 16.56], [-2.27, 6.41, 16.8], [6.14, 0.47, 17.04], [5.09, 6.51, 17.2], [3.53, 4.99, 17.41], [1.6, 1.16, 17.44], [8.11, 2.28, 17.61], [0.76, 2.67, 17.73], [5.48, 3.44, 18.01], [-1.42, 6.92, 18.25], [3.01, 0.0, 18.65], [7.55, 0.0, 18.65], [3.12, 6.92, 19.05], [0.95, 3.44, 19.29], [5.29, 2.67, 19.58], [3.58, 2.28, 19.69], [6.14, 1.16, 19.86], [-1.0, 4.99, 19.89], [0.56, 6.51, 20.1], [1.6, 0.47, 20.26], [2.28, 6.35, 20.45], [5.98, 3.73, 20.77], [2.96, 4.78, 20.76], [2.03, 2.86, 21.1], [5.1, 8.47, 21.11], [-2.21, 6.3, 21.12], [-2.3, 8.02, 21.41], [-0.08, 4.43, 21.9], [2.5, 7.25, 21.95], [6.59, 0.92, 22.28], [5.07, 5.04, 22.37], [3.79, 3.32, 22.91], [-1.7, 8.19, 23.04], [-0.83, 3.88, 23.42], [-0.64, 2.1, 23.36], [6.49, 4.03, 23.56], [0.61, 7.08, 23.13], [3.96, 0.61, 22.76], [4.36, 8.28, 23.83], [3.59, 1.86, 23.9], [-0.26, 4.68, 24.86], [1.95, 2.1, 24.45], [0.31, 0.74, 24.77], [4.43, 5.86, 24.63], [1.78, 7.42, 24.88], [3.57, 7.33, 25.12], [4.57, 1.92, 25.35], [3.55, 4.12, 25.73], [3.77, 8.53, 26.41], [-0.87, 5.98, 46.32], [1.21, 5.26, 46.09], [2.42, 3.48, 46.09], [4.19, 3.15, 45.65], [5.13, 4.66, 45.31], [4.24, 0.22, 44.71], [2.2, 6.58, 44.82], [0.45, 4.51, 44.27], [1.47, 2.4, 44.21], [3.8, 2.28, 43.96], [0.45, 7.85, 42.85], [1.48, 5.64, 42.69], [3.77, 5.47, 42.45], [2.01, 3.53, 42.21], [4.27, 3.35, 42.05], [-0.63, 5.62, 41.46], [1.22, 8.51, 41.32], [1.98, 6.91, 40.73], [4.23, 6.63, 40.59], [5.75, 4.33, 40.22], [3.5, 2.74, 39.75], [0.12, 6.32, 39.39], [1.13, 4.28, 39.25], [2.89, 4.12, 38.65], [3.78, 5.7, 38.52], [6.06, 5.29, 37.97], [0.96, 7.48, 37.75], [-0.86, 5.53, 37.57], [0.11, 3.4, 37.28], [2.56, 3.19, 37.08], [5.17, 4.55, 36.05], [0.12, 6.6, 35.85], [2.46, 6.4, 35.56], [0.67, 4.49, 35.39], [2.95, 4.3, 35.17], [4.07, 2.3, 34.61], [5.92, 5.19, 34.48], [0.64, 7.86, 33.89], [2.88, 7.58, 33.75], [4.41, 5.28, 33.38], [2.15, 3.69, 32.91], [4.82, 3.0, 32.55], [-0.22, 5.23, 32.41], [1.55, 5.08, 31.86], [2.46, 6.64, 31.67], [4.78, 6.25, 31.15], [5.72, 4.13, 30.95], [3.84, 2.23, 30.74], [-1.2, 4.33, 30.37], [1.19, 4.16, 30.29], [3.91, 5.45, 29.28], [4.86, 3.27, 29.06], [1.11, 7.39, 28.73], [-0.58, 5.36, 28.25], [1.7, 5.32, 28.52], [2.67, 3.32, 27.76], [4.69, 6.12, 27.74], [5.33, 4.46, 27.01], [4.51, 0.13, 26.86], [3.05, 6.08, 26.79], [5.17, 1.71, 46.32], [7.25, 0.99, 46.09], [5.45, 7.76, 46.09], [-1.85, 7.42, 45.65], [2.1, 0.39, 45.31], [7.27, 4.49, 44.71], [8.24, 2.3, 44.82], [6.49, 0.24, 44.27], [4.49, 6.67, 44.21], [-2.25, 6.55, 43.96], [6.5, 3.58, 42.85], [7.52, 1.37, 42.69], [0.75, 1.19, 42.45], [5.03, 7.8, 42.21], [-1.78, 7.62, 42.05], [5.42, 1.34, 41.46], [7.26, 4.23, 41.32], [8.03, 2.64, 40.73], [1.2, 2.36, 40.59], [2.73, 0.05, 40.22], [6.52, 7.01, 39.75], [6.16, 2.05, 39.39], [7.17, 0.0, 39.25], [5.91, 8.39, 38.65], [0.76, 1.42, 38.52], [3.04, 1.02, 37.97], [7.01, 3.2, 37.75], [5.19, 1.26, 37.57], [3.14, 7.67, 37.28], [5.59, 7.47, 37.08], [2.15, 0.28, 36.05], [6.16, 2.33, 35.85], [-0.56, 2.12, 35.56], [6.71, 0.22, 35.39], [8.99, 0.03, 35.17], [-1.98, 6.57, 34.61], [2.9, 0.91, 34.48], [6.68, 3.59, 33.89], [-0.14, 3.31, 33.75], [1.39, 1.01, 33.38], [5.18, 7.96, 32.91], [-1.22, 7.27, 32.55], [5.82, 0.96, 32.41], [7.59, 0.8, 31.81], [-0.57, 2.37, 31.68], [1.69, 1.95, 31.11], [-0.39, 8.44, 30.91], [-2.13, 6.45, 30.67], [4.8, 0.09, 30.44], [4.22, 8.4, 30.26], [0.82, 1.23, 29.19], [-1.21, 7.58, 28.91], [7.14, 3.07, 28.72], [5.34, 1.19, 28.54], [7.69, 0.89, 28.3], [5.85, 7.43, 27.91], [1.51, 1.9, 27.58], [2.34, 0.36, 27.02], [-1.42, 4.09, 26.76], [-0.12, 2.23, 26.71]], "relaxed_positions_A": [[-0.52, 5.05, 7.44], [6.12, 1.48, 7.98], [4.32, 2.73, 7.95], [-0.66, 3.75, 8.54], [-0.04, 2.12, 8.32], [6.8, 3.19, 9.11], [0.48, 6.66, 8.87], [4.68, 0.61, 9.37], [4.33, 8.47, 9.25], [3.79, 2.17, 9.5], [0.11, 4.72, 9.87], [2.12, 2.22, 9.92], [0.38, 0.94, 10.03], [5.02, 5.79, 9.98], [2.29, 6.31, 10.04], [3.89, 7.07, 10.24], [-0.6, 7.51, 10.53], [4.42, 2.9, 10.97], [6.0, 4.37, 11.2], [1.68, 4.27, 11.36], [0.12, 2.57, 11.61], [3.91, 7.71, 11.89], [-0.72, 6.91, 12.19], [6.67, 6.49, 12.43], [0.23, 5.47, 12.51], [5.07, 0.73, 12.49], [6.62, 2.24, 12.68], [4.58, 4.81, 12.88], [-0.76, 2.14, 13.1], [-0.09, 8.08, 13.34], [-0.09, 0.56, 13.5], [5.04, 7.13, 13.71], [2.07, 4.04, 13.74], [3.97, 2.0, 13.91], [3.78, 3.74, 14.02], [2.93, 8.45, 14.31], [-0.56, 3.11, 14.55], [0.51, 4.98, 14.95], [2.02, 0.7, 14.95], [-2.07, 7.38, 15.35], [4.44, 4.18, 15.59], [2.27, 8.01, 15.88], [2.46, 6.27, 15.99], [0.56, 8.31, 16.16], [6.55, 2.85, 16.19], [-1.61, 4.83, 16.4], [1.42, 3.81, 16.56], [-2.27, 6.41, 16.8], [6.14, 0.47, 17.04], [5.09, 6.51, 17.2], [3.53, 4.99, 17.41], [1.6, 1.16, 17.44], [8.11, 2.28, 17.61], [0.76, 2.67, 17.73], [5.48, 3.44, 18.01], [-1.42, 6.92, 18.25], [3.01, 0.0, 18.65], [7.55, 0.0, 18.65], [3.12, 6.92, 19.05], [0.95, 3.44, 19.29], [5.29, 2.67, 19.58], [3.58, 2.28, 19.69], [6.14, 1.16, 19.86], [-1.0, 4.99, 19.89], [0.56, 6.51, 20.1], [1.6, 0.47, 20.26], [2.28, 6.35, 20.45], [5.98, 3.73, 20.77], [2.95, 4.78, 20.75], [2.04, 2.86, 21.1], [5.09, 8.47, 21.12], [-2.21, 6.3, 21.1], [-2.3, 8.02, 21.41], [-0.09, 4.42, 21.89], [2.5, 7.24, 21.95], [6.59, 0.92, 22.29], [5.07, 5.04, 22.37], [3.79, 3.32, 22.89], [-1.71, 8.19, 23.04], [-0.83, 3.87, 23.41], [-0.63, 2.1, 23.35], [6.5, 4.04, 23.56], [0.61, 7.08, 23.12], [3.96, 0.6, 22.75], [4.35, 8.28, 23.84], [3.59, 1.86, 23.88], [-0.24, 4.67, 24.84], [1.95, 2.09, 24.44], [0.32, 0.74, 24.78], [4.42, 5.85, 24.61], [1.77, 7.41, 24.88], [3.56, 7.32, 25.12], [4.58, 1.92, 25.33], [3.57, 4.11, 25.72], [3.77, 8.52, 26.41], [-0.86, 5.99, 46.3], [1.22, 5.27, 46.07], [2.43, 3.49, 46.07], [4.2, 3.15, 45.63], [5.13, 4.67, 45.29], [4.25, 0.22, 44.69], [2.21, 6.58, 44.8], [0.45, 4.52, 44.25], [1.47, 2.4, 44.19], [3.8, 2.28, 43.94], [0.46, 7.86, 42.83], [1.48, 5.65, 42.67], [3.78, 5.47, 42.43], [2.02, 3.53, 42.19], [4.27, 3.36, 42.03], [-0.62, 5.62, 41.44], [1.23, 8.51, 41.29], [1.99, 6.91, 40.7], [4.23, 6.63, 40.57], [5.76, 4.33, 40.2], [3.51, 2.74, 39.73], [0.13, 6.33, 39.37], [1.13, 4.28, 39.23], [2.9, 4.12, 38.63], [3.79, 5.7, 38.5], [6.07, 5.3, 37.94], [0.97, 7.48, 37.73], [-0.85, 5.54, 37.55], [0.12, 3.41, 37.26], [2.57, 3.2, 37.06], [5.18, 4.56, 36.03], [0.13, 6.61, 35.83], [2.47, 6.4, 35.54], [0.67, 4.5, 35.37], [2.96, 4.3, 35.15], [4.07, 2.3, 34.59], [5.93, 5.19, 34.46], [0.64, 7.87, 33.86], [2.89, 7.59, 33.73], [4.42, 5.29, 33.36], [2.16, 3.69, 32.89], [4.83, 3.0, 32.53], [-0.21, 5.24, 32.39], [1.56, 5.09, 31.85], [2.47, 6.65, 31.64], [4.79, 6.26, 31.14], [5.73, 4.14, 30.93], [3.85, 2.23, 30.72], [-1.19, 4.34, 30.35], [1.21, 4.16, 30.27], [3.92, 5.46, 29.27], [4.87, 3.28, 29.04], [1.12, 7.4, 28.7], [-0.57, 5.37, 28.25], [1.71, 5.34, 28.51], [2.68, 3.33, 27.75], [4.7, 6.13, 27.72], [5.34, 4.47, 26.99], [4.51, 0.15, 26.85], [3.06, 6.08, 26.77], [5.18, 1.71, 46.3], [7.26, 1.0, 46.07], [5.45, 7.76, 46.07], [-1.85, 7.42, 45.63], [2.11, 0.4, 45.29], [7.27, 4.49, 44.69], [8.25, 2.31, 44.8], [6.5, 0.24, 44.25], [4.5, 6.67, 44.19], [-2.24, 6.56, 43.94], [6.5, 3.58, 42.83], [7.53, 1.38, 42.67], [0.75, 1.2, 42.43], [5.04, 7.81, 42.19], [-1.77, 7.63, 42.03], [5.42, 1.35, 41.44], [7.27, 4.24, 41.29], [8.03, 2.64, 40.7], [1.21, 2.36, 40.57], [2.74, 0.06, 40.2], [6.53, 7.01, 39.73], [6.17, 2.05, 39.37], [7.18, 0.01, 39.23], [5.92, 8.4, 38.63], [0.76, 1.43, 38.5], [3.05, 1.02, 37.94], [7.01, 3.21, 37.73], [5.19, 1.27, 37.55], [3.14, 7.68, 37.26], [5.59, 7.47, 37.06], [2.15, 0.29, 36.03], [6.17, 2.34, 35.83], [-0.55, 2.13, 35.54], [6.72, 0.22, 35.37], [9.0, 0.03, 35.15], [-1.97, 6.58, 34.59], [2.9, 0.92, 34.46], [6.69, 3.59, 33.86], [-0.13, 3.31, 33.73], [1.39, 1.01, 33.36], [5.18, 7.97, 32.89], [-1.22, 7.28, 32.53], [5.83, 0.96, 32.39], [7.59, 0.81, 31.79], [-0.57, 2.38, 31.66], [1.7, 1.96, 31.1], [-0.38, 8.45, 30.89], [-2.12, 6.45, 30.66], [4.81, 0.1, 30.42], [4.23, 8.41, 30.24], [0.82, 1.25, 29.18], [-1.2, 7.58, 28.9], [7.15, 3.08, 28.69], [5.35, 1.2, 28.53], [7.69, 0.9, 28.29], [5.87, 7.44, 27.89], [1.52, 1.9, 27.57], [2.34, 0.37, 27.0], [-1.41, 4.1, 26.75], [-0.11, 2.23, 26.69]], "largest_force_eV_per_A": 0.019}, "notes_on_the_results": {"warnings": ["Bi₄Ge₃O₁₂'s bare levels, and so the dipole, are those of its partly filled plane, and may be far from a real surface's. So may the line-up, where the crystals hardly bond.", "The joined cell has rearranged, moving an atom of Bi in Bi₄Ge₃O₁₂ by 2.1 Å, and another search could end elsewhere.", "The comparison with measurements had no search of the whole zone, and took every spin–orbit shift from r²SCAN, so it doesn't test how the edges of Bi₄Ge₃O₁₂ are found here."]}, "run_times": ["structure search with the learned potential PET-MAD and D3 (215 atoms): 1,186 s on 16 vCPUs (AMD EPYC).", "r²SCAN+rVV10 potentials and edges of a bulk crystal in our DFT code, 2 runs (20 to 38 atoms): 9 to 28 s each on 16 vCPUs (AMD EPYC).", "HSE06 band edges of a bulk crystal in our DFT code, 2 runs (20 to 38 atoms): 7 to 45 s each on 60 vCPUs (AMD EPYC).", "r²SCAN+rVV10 relaxation of a slab in our DFT code, 5 runs (95 to 215 atoms): 60 to 1,233 s each on 16 vCPUs (Intel Xeon).", "r²SCAN+rVV10 single point of a slab in our DFT code, 2 runs (215 atoms): 297 to 379 s each on 60 vCPUs (AMD EPYC, Intel Xeon).", "r²SCAN+rVV10 single point of a slab in our DFT code, 3 runs (95 to 120 atoms): 119 to 215 s each on 16 vCPUs (Intel Xeon).", "HSE06 band edges of Bi₄Ge₃O₁₂, at listed points and over the zone, in our DFT code (38 atoms): 43 s on 16 vCPUs (AMD EPYC).", "HSE06 band edges of Bi₄Ge₃O₁₂ over the zone, without and with spin–orbit coupling, each started from r²SCAN, in our DFT code (38 atoms): 4,048 s on 16 vCPUs (Intel Xeon).", "HSE06 band edges of Y₃GaO₆, at listed points and over the zone, in our DFT code (20 atoms): 13 s on 16 vCPUs (AMD EPYC)."]}